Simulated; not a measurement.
{"material": "Pm-3m HoHg(110) on P4₂/mmc PtS(101)", "family": "metals on semiconductors and insulators", "design": {"substrate": "PtS", "film": "HoHg", "fit": 1}, "method": "One abrupt interface between two stoichiometric slabs in vacuum, at 0 K, with the film strained to the substrate. Indices are on the axes of each space group's standard setting. Each crystal was relaxed beforehand in r²SCAN+rVV10 in VASP. The learned potential PET-MAD ranked its faces and endings, and with D3 chose the arrangement, and but for magnetic metals and some other magnets set the film's thinning and inner displacements and each slab's far face, which DFT holds as they are. r²SCAN+rVV10 in our DFT code (PAW, 480 eV, dipole correction) relaxed up to 6 Å on each side of the interface, and the same atoms of each slab alone, for up to three pairs of endings. The values are those of the pair with the highest work of separation less the cost of its two cuts, which is the potential's less what the bare slabs gain in DFT. Band edges are those of the unstrained bulk crystals in HSE06, plus any spin–orbit shift from r²SCAN in VASP, lined up by the atoms' potentials in each slab's middle, and followed to the interface along any field there.", "check_against_measurements": {"summary": "The barriers were compared with published measurements on 249 pairs, whatever face was measured and with a pair's two barriers related by its measured gap, and were 0.45 eV off for electrons and 0.53 for holes (root mean square), with the largest misses on wide gaps. Their differences between two substrates under one metal beat predicting none, though for electrons only narrowly without the gaps of over 5 eV, but those between two metals on one substrate didn't: they were 0.44 eV off against 0.38, though 70% of those measured at 0.2 eV or more had the right sign. The works were compared with those of 62 pairs, mostly from liquid drops on ceramics or glass and then raised by 28% (the median by which the solid metals' calculated surface energies exceed their liquids' measured surface tensions), and were 0.76 J/m² too high on average, most of all on nitrides, SiC and diamond, and their differences were worse than predicting none (1.04 against 0.54 J/m²). The dipole is unchecked. Where two metals' barriers were calculated to differ by 0.65 eV or more, the measured difference was typically a third of that, so a ranking of metals is the calculation's, and may not hold in real contacts. The 25 electron barriers that were calculated at 0.6 eV or less, with 1.5 eV or more for holes, were 0.5 eV too low on average. About a fifth of the library was added after this comparison: most of its magnets, ordered alloys and semimetals, every crystal of over 24 atoms, and those with Pr, Nd or a noble gas. Eleven electron barriers with those metals, seven of them Cr's, were then 0.77 eV off, or 0.43 without Cr on BN, which was 2.2 eV too low. Three more were stopped unfinished.", "properties": {"electron barrier": {"bar": "missed, with an error in a change of substrate of 0.63 eV, against a bar of 0.40 and 1.31 for predicting no change", "least_change_taken_as_resolved": "0.65 eV"}, "hole barrier": {"bar": "missed, with an error in a change of substrate of 0.80 eV, against a bar of 0.40 and 1.71 for predicting no change", "least_change_taken_as_resolved": "0.8 eV"}}, "failed": {"a barrier's change between two metals on one substrate": "an error of 0.44 eV, against a bar of 0.40 and 0.38 for predicting no change", "work of separation": "an error in a change of 1.04 J/m², against a bar of 0.45 and 0.54 for predicting no change"}}, "known_limit": "Against measurements of liquid metals on crystals with a gap, this method's works of separation did worse than predicting no change. They are those of ideal, clean faces, and can be many times the measured ones, above all on diamond, SiC and nitrides. Where our DFT code holds a lanthanide's 4f shell in the core, it uses pslibrary's PAW files with an added f projector. That projector was set by agreement with VASP, so a repeat in VASP isn't wholly independent.", "warnings": ["The 4f electrons of Ho are held in the core, as for a trivalent atom, by pslibrary's PAW files with an added f projector that was set by agreement with VASP.", "Nothing tests how far the two crystals would react in time, or whether this interface could be grown. Other faces, endings or oxygen contents can give very different values."], "caution": "Some of these results are doubtful; see the notes after them.", "substrate": {"formula": "PtS", "space_group": "P4_2/mmc", "lattice_lengths_A": [3.476, 3.476, 6.121], "face": "(101)", "cells_in_the_ending": 1, "outer_planes_before_relaxing": "S, Pt₂ at 0.8 Å, S at 1.5 Å", "on_the_relaxed_bare_face": "each element's outermost atom lies at a depth of 0.0 Å for S and 0.8 Å for Pt", "hse06_gap_eV": 1.57, "r2scan_rvv10_gap_without_spin_orbit_coupling_eV": 0.8, "spin_orbit_coupling_included": true, "bare_ionisation_energy_eV": 6.04, "bare_electron_affinity_eV": 4.47}, "film": {"formula": "HoHg", "space_group": "Pm-3m", "lattice_lengths_A": [3.66, 3.66, 3.66], "face": "(110)", "cells_in_the_ending": 1, "outer_planes_before_relaxing": "HoHg, HoHg at 2.6 Å", "on_the_relaxed_bare_face": "each element's outermost atom lies at a depth of 0.0 Å for Ho and 0.0 Å for Hg", "note": "The lattice lengths are the unstrained crystal's, and the bare levels the strained film's.", "bare_work_function_eV": 3.82}, "fit": "4 cells of HoHg(110) on 3 of PtS(101), with [001] along [10-1], in 73.4 Å² and 136 atoms; the film is strained by +0.8% and −3.8% in the plane and +1.9% along its normal", "values": {"electron_barrier_eV": 0.5, "hole_barrier_eV": 1.07, "work_of_separation_J_per_m2": 2.72, "shortest_distance_across_A": 2.58, "interface_dipole_eV": -1.15}, "standard_errors": {"electron_barrier_eV": 0.2, "hole_barrier_eV": 0.2, "interface_dipole_eV": 0.2}, "definitions": {"electron_barrier_eV": "The substrate's conduction edge less the Fermi level.", "hole_barrier_eV": "The Fermi level less the substrate's valence edge.", "work_of_separation_J_per_m2": "The energy to part the interface into two relaxed slabs, with the film still strained.", "shortest_distance_across_A": "The shortest distance between an atom of the substrate and one of the film.", "interface_dipole_eV": "How far joining raises the film's levels against the substrate's, from where a common vacuum level puts them.", "standard_errors": "Rough allowances for tied endings, a field in a slab, charge in r²SCAN's bands or a semimetal's gap on the k-mesh. They aren't statistical, and leave out the method's own error."}, "search": ["the learned potential PET-MAD, with D3's dispersion, relaxed 32 placings, and has a work of separation of 2.88 J/m² for this one", "PtS ends, before relaxing and in one cell of its face, in S, Pt₂ at 0.8 Å, S at 1.5 Å", "HoHg ends, before relaxing and in one cell of its face, in HoHg, HoHg at 2.6 Å", "the potential has no spin, and was given Y in place of Ho"], "other_endings": [], "bonding": "shortest distance across 2.58 Å (Ho–S, the film's atom first); contacts within 1.17 times their covalent radii and 0.7 Å of both atoms' shortest: Ho–S 9.5 per nm² at 2.58–3.17 Å, Ho–Pt 12.3 per nm² at 2.77–3.29 Å, Hg–Pt 2.7 per nm² at 2.85 Å", "structure": {"cell_A": [[0.0, 7.04, 0.0], [-10.429, 0.0, 0.0], [0.0, 0.0, 50.4]], "symbols": "S Pt Pt S S Pt Pt S S Pt Pt S S Pt Pt S S Pt Pt S S Pt Pt S S Pt Pt S S Pt Pt S S Pt Pt S S Pt Pt S S Pt Pt S S Pt Pt S S Pt Pt S S Pt Pt S S Pt Pt S S Pt Pt S S Pt Pt S S Pt Pt S S Pt Pt S S Pt Pt S S Pt Pt S S Pt Pt S S Pt Pt S S Pt Pt S Ho Hg Ho Hg Ho Hg Ho Hg Ho Hg Ho Hg Ho Hg Ho Hg Ho Hg Ho Hg Ho Hg Ho Hg Ho Hg Ho Hg Ho Hg Ho Hg Ho Hg Ho Hg Ho Hg Ho Hg", "substrate_atoms": 96, "positions_from_the_learned_potential_A": [[-6.95, 3.45, 7.55], [-5.22, 2.14, 8.34], [-6.95, 5.55, 8.35], [-6.95, 0.76, 9.0], [-6.95, 5.12, 10.56], [-5.21, 3.78, 11.27], [-6.95, 0.27, 11.28], [-6.95, 2.45, 12.03], [-6.95, 6.83, 13.54], [-5.21, 5.5, 14.3], [-6.95, 1.98, 14.3], [-6.95, 4.16, 15.05], [-6.95, 1.5, 16.56], [-5.21, 0.17, 17.32], [-6.95, 3.69, 17.32], [-6.95, 5.88, 18.07], [-6.95, 3.22, 19.59], [-5.21, 1.89, 20.34], [-6.95, 5.41, 20.34], [-6.95, 0.56, 21.1], [-6.95, 4.94, 22.61], [-5.21, 3.61, 23.36], [-6.95, 0.09, 23.36], [-6.95, 2.28, 24.12], [-6.95, 6.63, 25.62], [-5.21, 5.33, 26.41], [-6.96, 1.79, 26.36], [-6.95, 3.96, 27.15], [-6.96, 1.2, 28.58], [-5.21, 6.89, 29.23], [-7.04, 3.3, 29.54], [-6.93, 5.52, 30.02], [-3.48, 3.45, 7.55], [-1.74, 2.14, 8.34], [-3.47, 5.55, 8.35], [-3.48, 0.76, 9.0], [-3.47, 5.12, 10.56], [-1.74, 3.78, 11.27], [-3.48, 0.27, 11.28], [-3.47, 2.45, 12.03], [-3.48, 6.83, 13.54], [-1.74, 5.5, 14.3], [-3.48, 1.98, 14.3], [-3.48, 4.16, 15.05], [-3.48, 1.5, 16.56], [-1.74, 0.17, 17.32], [-3.48, 3.69, 17.32], [-3.48, 5.88, 18.07], [-3.48, 3.22, 19.59], [-1.74, 1.89, 20.34], [-3.48, 5.41, 20.34], [-3.48, 0.56, 21.1], [-3.48, 4.94, 22.61], [-1.74, 3.61, 23.36], [-3.48, 0.09, 23.36], [-3.48, 2.28, 24.12], [-3.47, 6.65, 25.64], [-1.74, 5.33, 26.41], [-3.48, 1.83, 26.38], [-3.47, 4.0, 27.18], [-3.48, 1.28, 28.64], [-1.75, 6.89, 29.23], [-3.47, 3.35, 29.67], [-3.48, 5.61, 30.09], [-0.0, 3.45, 7.55], [-8.69, 2.14, 8.34], [-10.43, 5.55, 8.35], [-10.43, 0.76, 9.0], [-10.43, 5.12, 10.56], [-8.69, 3.78, 11.27], [-10.43, 0.27, 11.28], [-10.43, 2.45, 12.03], [0.0, 6.83, 13.54], [-8.69, 5.5, 14.3], [0.0, 1.98, 14.3], [0.0, 4.16, 15.05], [0.0, 1.5, 16.56], [-8.69, 0.17, 17.32], [0.0, 3.69, 17.32], [0.0, 5.88, 18.07], [0.0, 3.22, 19.59], [-8.69, 1.89, 20.34], [0.0, 5.41, 20.34], [0.0, 0.56, 21.1], [0.0, 4.94, 22.61], [-8.69, 3.61, 23.36], [0.0, 0.09, 23.36], [0.0, 2.28, 24.12], [-10.43, 6.63, 25.62], [-8.69, 5.31, 26.4], [-10.42, 1.79, 26.36], [-0.0, 3.96, 27.14], [-10.43, 1.2, 28.58], [-8.69, 6.75, 29.1], [-10.35, 3.3, 29.54], [-0.03, 5.52, 30.01], [-8.7, 4.77, 42.81], [-6.09, 6.54, 42.85], [-6.09, 4.77, 40.13], [-8.69, 6.54, 40.16], [-8.7, 4.78, 37.45], [-6.09, 6.54, 37.45], [-6.21, 4.77, 34.82], [-8.7, 6.68, 34.56], [-8.7, 4.83, 31.89], [-6.15, 6.67, 32.43], [-3.48, 4.77, 42.81], [-0.88, 6.54, 42.85], [-0.87, 4.77, 40.13], [-3.48, 6.54, 40.16], [-3.48, 4.78, 37.45], [-0.88, 6.54, 37.45], [-0.76, 4.77, 34.82], [-3.48, 6.55, 34.81], [-3.5, 4.53, 32.44], [-0.83, 6.68, 32.42], [-8.7, 1.25, 42.81], [-6.09, 3.02, 42.85], [-6.09, 1.25, 40.13], [-8.69, 3.02, 40.16], [-8.7, 1.26, 37.45], [-6.09, 3.02, 37.45], [-6.03, 1.31, 34.76], [-8.7, 2.91, 34.48], [-8.7, 1.54, 31.19], [-6.07, 2.88, 32.15], [-3.48, 1.25, 42.81], [-0.88, 3.02, 42.85], [-0.87, 1.25, 40.13], [-3.48, 3.02, 40.16], [-3.48, 1.26, 37.45], [-0.88, 3.02, 37.45], [-0.93, 1.31, 34.76], [-3.48, 2.98, 34.98], [-3.49, 1.12, 31.53], [-0.92, 2.89, 32.15]], "relaxed_positions_A": [[-6.95, 3.45, 7.55], [-5.22, 2.14, 8.34], [-6.95, 5.55, 8.35], [-6.95, 0.76, 9.0], [-6.95, 5.12, 10.56], [-5.21, 3.78, 11.27], [-6.95, 0.27, 11.28], [-6.95, 2.45, 12.03], [-6.95, 6.83, 13.54], [-5.21, 5.5, 14.3], [-6.95, 1.98, 14.3], [-6.95, 4.16, 15.05], [-6.95, 1.5, 16.56], [-5.21, 0.17, 17.32], [-6.95, 3.69, 17.32], [-6.95, 5.88, 18.07], [-6.95, 3.22, 19.59], [-5.21, 1.89, 20.34], [-6.95, 5.41, 20.34], [-6.95, 0.56, 21.1], [-6.95, 4.94, 22.61], [-5.21, 3.61, 23.36], [-6.95, 0.09, 23.36], [-6.95, 2.28, 24.12], [-6.96, 6.63, 25.62], [-5.22, 5.3, 26.34], [-6.95, 1.79, 26.38], [-6.94, 3.97, 27.14], [-6.95, 1.22, 28.62], [-5.2, 6.87, 29.26], [-7.0, 3.31, 29.59], [-6.94, 5.51, 30.07], [-3.48, 3.45, 7.55], [-1.74, 2.14, 8.34], [-3.47, 5.55, 8.35], [-3.48, 0.76, 9.0], [-3.47, 5.12, 10.56], [-1.74, 3.78, 11.27], [-3.48, 0.27, 11.28], [-3.47, 2.45, 12.03], [-3.48, 6.83, 13.54], [-1.74, 5.5, 14.3], [-3.48, 1.98, 14.3], [-3.48, 4.16, 15.05], [-3.48, 1.5, 16.56], [-1.74, 0.17, 17.32], [-3.48, 3.69, 17.32], [-3.48, 5.88, 18.07], [-3.48, 3.22, 19.59], [-1.74, 1.89, 20.34], [-3.48, 5.41, 20.34], [-3.48, 0.56, 21.1], [-3.48, 4.94, 22.61], [-1.74, 3.61, 23.36], [-3.48, 0.09, 23.36], [-3.48, 2.28, 24.12], [-3.48, 6.65, 25.62], [-1.74, 5.3, 26.34], [-3.48, 1.81, 26.38], [-3.48, 3.99, 27.14], [-3.48, 1.28, 28.64], [-1.76, 6.87, 29.26], [-3.48, 3.35, 29.64], [-3.48, 5.58, 30.08], [-0.0, 3.45, 7.55], [-8.69, 2.14, 8.34], [-10.43, 5.55, 8.35], [-10.43, 0.76, 9.0], [-10.43, 5.12, 10.56], [-8.69, 3.78, 11.27], [-10.43, 0.27, 11.28], [-10.43, 2.45, 12.03], [0.0, 6.83, 13.54], [-8.69, 5.5, 14.3], [0.0, 1.98, 14.3], [0.0, 4.16, 15.05], [0.0, 1.5, 16.56], [-8.69, 0.17, 17.32], [0.0, 3.69, 17.32], [0.0, 5.88, 18.07], [0.0, 3.22, 19.59], [-8.69, 1.89, 20.34], [0.0, 5.41, 20.34], [0.0, 0.56, 21.1], [0.0, 4.94, 22.61], [-8.69, 3.61, 23.36], [0.0, 0.09, 23.36], [0.0, 2.28, 24.12], [-10.43, 6.63, 25.62], [-8.69, 5.29, 26.36], [-10.43, 1.79, 26.38], [-0.01, 3.97, 27.14], [-10.44, 1.22, 28.62], [-8.69, 6.76, 29.15], [-10.38, 3.31, 29.59], [-0.02, 5.51, 30.06], [-8.7, 4.77, 42.75], [-6.1, 6.53, 42.79], [-6.09, 4.77, 40.06], [-8.7, 6.54, 40.09], [-8.7, 4.77, 37.39], [-6.09, 6.53, 37.39], [-6.25, 4.75, 34.8], [-8.7, 6.72, 34.49], [-8.7, 4.86, 31.95], [-6.13, 6.72, 32.46], [-3.49, 4.77, 42.75], [-0.88, 6.53, 42.79], [-0.88, 4.77, 40.06], [-3.48, 6.54, 40.09], [-3.49, 4.77, 37.39], [-0.88, 6.53, 37.39], [-0.72, 4.75, 34.8], [-3.48, 6.53, 34.77], [-3.49, 4.53, 32.44], [-0.84, 6.72, 32.46], [-8.7, 1.25, 42.75], [-6.1, 3.02, 42.79], [-6.09, 1.25, 40.06], [-8.7, 3.02, 40.09], [-8.7, 1.25, 37.39], [-6.09, 3.01, 37.39], [-6.02, 1.3, 34.78], [-8.7, 2.85, 34.32], [-8.7, 1.53, 31.24], [-6.11, 2.87, 32.26], [-3.49, 1.25, 42.75], [-0.88, 3.02, 42.79], [-0.88, 1.25, 40.06], [-3.48, 3.02, 40.09], [-3.49, 1.25, 37.39], [-0.88, 3.01, 37.39], [-0.95, 1.3, 34.78], [-3.48, 2.99, 34.96], [-3.48, 1.14, 31.52], [-0.86, 2.87, 32.26]], "largest_force_eV_per_A": 0.026}, "notes_on_the_results": {"warnings": ["The Fermi level has reached r²SCAN's own conduction band, whose carriers hold it back, so the barriers are less sure. The edges are read just behind the relaxed atoms."]}, "run_times": ["structure search with the learned potential PET-MAD and D3 (136 atoms): 242 s on 16 vCPUs (AMD EPYC).", "r²SCAN+rVV10 potentials and edges of a bulk crystal in our DFT code (4 atoms): 8 s on 16 vCPUs (Intel Xeon).", "HSE06 band edges of a bulk crystal in our DFT code (4 atoms): 8 s on 16 vCPUs (Intel Xeon).", "r²SCAN+rVV10 relaxation of a slab in our DFT code, 3 runs (40 to 136 atoms): 64 to 338 s each on 16 vCPUs (AMD EPYC, Intel Xeon).", "r²SCAN+rVV10 single point of a slab in our DFT code (136 atoms): 452 s on 60 vCPUs (Intel Xeon).", "r²SCAN+rVV10 single point of a slab in our DFT code, 2 runs (40 to 96 atoms): 94 to 174 s each on 16 vCPUs (AMD EPYC, Intel Xeon)."]}